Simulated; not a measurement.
{"material": "P2₁/c Ba₂TiO₄(10-1) on Fm-3m Cs₂ZrCl₆(110)", "family": "junctions of semiconductors and insulators", "design": {"substrate": "Cs2ZrCl6", "film": "Ba2TiO4", "fit": 1}, "method": "One abrupt interface between two stoichiometric slabs in vacuum, at 0 K, with the film strained to the substrate. Indices are on the axes of each space group's standard setting. Each crystal was relaxed beforehand in r²SCAN+rVV10 in VASP. The learned potential PET-MAD ranked its faces and endings, and with D3 chose the arrangement, and but for magnetic metals and some other magnets set the film's thinning and inner displacements and each slab's far face, which DFT holds as they are. r²SCAN+rVV10 in our DFT code (PAW, 480 eV, dipole correction) relaxed up to 6 Å on each side of the interface, and the same atoms of each slab alone, for up to three pairs of endings. The values are those of the pair with the highest work of separation less the cost of its two cuts, which is the potential's less what the bare slabs gain in DFT. Band edges are those of the unstrained bulk crystals in HSE06, plus any spin–orbit shift from r²SCAN in VASP, lined up by the atoms' potentials in each slab's middle, and followed to the interface along any field there.", "check_against_measurements": {"summary": "The valence offsets were compared with published measurements on 103 pairs, whatever face was measured, and the conduction offsets on 40, many of them derived from measured gaps. They were 0.91 and 0.93 eV off (root mean square). Half of the valence offsets were within 0.38 eV, but 19 missed by over 1 eV, and the worst by 3.9 eV. Sorted afterwards, those with a face that is said to be made neutral by a partly filled plane, or with a warning of a field, did no better than predicting no change, and those with a gap of over 6 eV were about 1.2 eV off. The work and the dipole are unchecked. About a fifth of the library was added after this comparison: most of its magnets, ordered alloys and semimetals, every crystal of over 24 atoms, and those with Pr, Nd or a noble gas.", "properties": {"valence offset": {"bar": "missed, with a mean error in a change of 0.92 eV, against a bar of 0.35 and 1.76 for predicting no change", "least_change_taken_as_resolved": "0.95 eV"}, "conduction offset": {"bar": "missed, with a mean error in a change of 0.70 eV, against a bar of 0.35 and 1.42 for predicting no change", "least_change_taken_as_resolved": "0.95 eV"}}}, "known_limit": "Our DFT code often warns that a k-mesh, which is shifted off Γ, lacks the crystal's symmetry. For 107 bulk crystals with that warning, the HSE06 gaps were within 0.1 eV of VASP's. Its effect on the slabs is untested.", "warnings": ["Only those faces of Ba₂TiO₄ that have small cells were tried, so it may have one of lower energy.", "Nothing tests how far the two crystals would react in time, or whether this interface could be grown. Other faces, endings or oxygen contents can give very different values."], "caution": "Some of these results are doubtful; see the notes after them.", "substrate": {"formula": "Cs2ZrCl6", "space_group": "Fm-3m", "lattice_lengths_A": [10.317, 10.317, 10.317], "face": "(110)", "cells_in_the_ending": 1, "outer_planes_before_relaxing": "Cl₂, Cs₂ZrCl₂ at 1.7 Å (the cut goes through a plane of Cl₄, and leaves it partly filled, with Cl₂)", "on_the_relaxed_bare_face": "each element's outermost atom lies at a depth of 0.0 Å for Cl, 1.6 Å for Zr and 1.8 Å for Cs", "hse06_gap_eV": 4.92, "r2scan_rvv10_gap_without_spin_orbit_coupling_eV": 4.04, "spin_orbit_coupling_included": true, "bare_ionisation_energy_eV": 8.16, "bare_electron_affinity_eV": 3.23}, "film": {"formula": "Ba2TiO4", "space_group": "P2_1/c", "lattice_lengths_A": [6.095, 7.654, 11.82], "face": "(10-1)", "cells_in_the_ending": 1, "outer_planes_before_relaxing": "O₂, O₂ at 1.2 Å, Ba₄Ti₂ at 1.5 Å, O₂ at 1.8 Å (the cut goes through a plane of O₄, and leaves it partly filled, with O₂)", "on_the_relaxed_bare_face": "each element's outermost atom lies at a depth of 0.0 Å for O, 0.6 Å for Ba and 1.3 Å for Ti", "note": "The lattice lengths are the unstrained crystal's, and the bare levels the strained film's.", "hse06_gap_eV": 5.76, "r2scan_rvv10_gap_without_spin_orbit_coupling_eV": 4.77, "spin_orbit_coupling_included": true, "bare_ionisation_energy_eV": 6.1, "bare_electron_affinity_eV": 0.33}, "fit": "1 cell of Ba₂TiO₄(10-1) on 1 of Cs₂ZrCl₆(110), with [010] along [1-10], in 75.3 Å² and 129 atoms; the film is strained by −1.7% and −4.7% in the plane and +3.1% along its normal", "values": {"valence_offset_eV": 1.33, "conduction_offset_eV": 2.17, "work_of_separation_J_per_m2": 0.48, "shortest_distance_across_A": 3.07, "interface_dipole_eV": -0.73, "alignment": "staggered (type II), with the lower conduction edge in Cs₂ZrCl₆ and the higher valence edge in Ba₂TiO₄"}, "standard_errors": {}, "definitions": {"valence_offset_eV": "The film's valence edge less the substrate's.", "conduction_offset_eV": "The film's conduction edge less the substrate's.", "work_of_separation_J_per_m2": "The energy to part the interface into two relaxed slabs, with the film still strained.", "shortest_distance_across_A": "The shortest distance between an atom of the substrate and one of the film.", "interface_dipole_eV": "How far joining raises the film's levels against the substrate's, from where a common vacuum level puts them."}, "search": ["the learned potential PET-MAD, with D3's dispersion, relaxed 32 placings, and has a work of separation of 0.53 J/m² for this one", "Cs₂ZrCl₆ ends, before relaxing and in one cell of its face, in Cl₂, Cs₂ZrCl₂ at 1.7 Å (the cut goes through a plane of Cl₄, and leaves it partly filled, with Cl₂)", "Ba₂TiO₄ ends, before relaxing and in one cell of its face, in O₂, O₂ at 1.2 Å, Ba₄Ti₂ at 1.5 Å, O₂ at 1.8 Å (the cut goes through a plane of O₄, and leaves it partly filled, with O₂)"], "other_endings": [], "bonding": "shortest distance across 3.07 Å (O–Cs, the film's atom first); contacts within 1.17 times their covalent radii and 0.7 Å of both atoms' shortest: O–Cs 6.6 per nm² at 3.07–3.32 Å, Ba–Cl 6.6 per nm² at 3.08–3.70 Å, Ti–Cs 1.3 per nm² at 3.93 Å", "structure": {"cell_A": [[7.295, 0.0, 0.0], [0.0, 10.317, 0.0], [0.0, 0.0, 50.4]], "symbols": "Cl Cl Cs Cs Zr Cl Cl Cl Cl Cl Cl Cs Cs Zr Cl Cl Cl Cl Cl Cl Cs Cs Zr Cl Cl Cl Cl Cl Cl Cs Cs Zr Cl Cl Cl Cl Cl Cl Cs Cs Zr Cl Cl Cl Cl O O O O Ba Ba Ti Ti Ba Ba O O O O O O O O Ba Ba Ti Ti Ba Ba O O O O O O O O Ba Ba Ti Ti Ba Ba O O O O O O O O Ba Ba Ti Ti Ba Ba O O O O O O O O Ba Ba Ti Ti Ba Ba O O O O O O O O Ba Ba Ti Ti Ba Ba O O O O", "substrate_atoms": 45, "positions_from_the_learned_potential_A": [[5.49, 0.0, 6.54], [1.79, 10.31, 6.54], [3.65, 2.44, 8.37], [3.65, 7.87, 8.36], [7.29, 0.0, 8.19], [7.29, 7.84, 8.26], [7.29, 2.48, 8.26], [1.71, 10.32, 10.02], [5.58, 10.31, 10.02], [1.92, 5.16, 10.16], [5.38, 5.15, 10.16], [0.0, 7.76, 11.91], [0.0, 2.56, 11.91], [3.65, 5.16, 11.94], [3.64, 2.69, 11.95], [3.65, 7.63, 11.95], [5.4, 5.16, 13.68], [1.9, 5.16, 13.68], [5.55, 10.32, 13.83], [1.75, 10.32, 13.83], [3.65, 2.58, 15.58], [3.65, 7.74, 15.58], [0.0, 0.0, 15.58], [0.0, 7.84, 15.58], [0.0, 2.47, 15.58], [1.75, 0.0, 17.33], [5.55, 0.0, 17.33], [1.9, 5.16, 17.48], [5.4, 5.16, 17.48], [0.01, 7.7, 19.1], [0.03, 2.61, 19.1], [3.65, 5.22, 19.22], [3.67, 2.76, 19.39], [3.62, 7.68, 19.18], [5.38, 5.36, 21.01], [1.87, 5.26, 20.98], [5.59, 10.13, 20.97], [1.76, 10.1, 21.23], [3.81, 3.22, 23.31], [3.34, 7.64, 23.1], [7.2, 0.1, 22.74], [7.18, 8.02, 23.51], [7.24, 2.52, 22.56], [1.57, 0.51, 24.64], [5.26, 0.23, 24.31], [1.3, 1.53, 43.86], [4.99, 10.13, 43.61], [5.25, 7.21, 42.96], [3.9, 2.83, 43.03], [3.84, 5.25, 42.46], [6.19, 1.88, 42.74], [5.72, 8.9, 42.54], [2.2, 2.39, 42.58], [2.44, 9.69, 43.36], [0.22, 6.21, 42.05], [0.25, 8.92, 42.41], [1.34, 3.9, 42.08], [2.1, 1.2, 41.19], [5.15, 9.33, 40.86], [2.53, 6.5, 40.76], [5.73, 4.88, 40.72], [6.17, 2.06, 39.97], [0.06, 7.3, 39.62], [0.23, 10.04, 39.66], [4.91, 7.2, 39.34], [5.47, 3.64, 39.41], [1.79, 7.1, 39.22], [1.33, 3.55, 39.35], [3.84, 0.67, 39.22], [3.75, 3.43, 39.07], [2.51, 8.7, 38.79], [2.17, 5.93, 37.91], [6.27, 4.06, 37.81], [1.46, 1.22, 37.74], [5.55, 9.67, 37.65], [5.17, 6.97, 36.7], [3.99, 1.88, 36.47], [3.89, 4.62, 36.37], [6.41, 1.75, 36.25], [5.9, 8.56, 36.25], [2.25, 1.7, 36.17], [2.76, 8.51, 36.16], [0.25, 5.64, 36.05], [0.34, 8.39, 35.95], [1.52, 3.28, 35.72], [1.91, 0.58, 34.78], [5.1, 9.04, 34.68], [2.62, 6.19, 34.6], [5.83, 4.32, 34.51], [6.2, 1.63, 33.56], [0.09, 6.86, 33.33], [0.19, 9.6, 33.24], [4.96, 6.73, 33.12], [5.48, 3.23, 33.12], [1.83, 6.68, 33.03], [1.32, 3.18, 33.03], [3.84, 0.3, 32.91], [3.74, 3.05, 32.82], [2.56, 8.27, 32.59], [2.17, 5.57, 31.64], [6.27, 3.71, 31.54], [1.46, 0.86, 31.47], [5.55, 9.31, 31.38], [5.22, 6.56, 30.5], [3.95, 1.4, 30.09], [3.86, 4.23, 30.1], [6.4, 1.4, 29.94], [5.95, 8.14, 30.04], [2.2, 1.3, 29.86], [2.82, 8.06, 29.91], [0.25, 5.23, 29.7], [0.38, 7.91, 29.72], [1.51, 2.9, 29.36], [1.78, 0.03, 28.62], [5.24, 8.63, 28.44], [2.77, 5.89, 28.32], [5.69, 3.87, 28.3], [6.28, 1.22, 27.28], [0.23, 6.33, 27.01], [0.15, 9.16, 27.0], [5.13, 5.92, 26.58], [5.34, 2.74, 26.88], [2.01, 6.38, 26.71], [1.25, 3.18, 26.51], [3.8, 10.16, 26.98], [3.6, 2.36, 26.68], [2.53, 8.06, 26.34], [2.64, 5.24, 25.48], [5.98, 3.7, 25.53]], "relaxed_positions_A": [[5.49, 0.0, 6.54], [1.79, 10.31, 6.54], [3.65, 2.44, 8.37], [3.65, 7.87, 8.36], [7.29, 0.0, 8.19], [7.29, 7.84, 8.26], [7.29, 2.48, 8.26], [1.71, 10.32, 10.02], [5.58, 10.31, 10.02], [1.92, 5.16, 10.16], [5.38, 5.15, 10.16], [0.0, 7.76, 11.91], [0.0, 2.56, 11.91], [3.65, 5.16, 11.94], [3.64, 2.69, 11.95], [3.65, 7.63, 11.95], [5.4, 5.16, 13.68], [1.9, 5.16, 13.68], [5.55, 10.32, 13.83], [1.75, 10.32, 13.83], [3.65, 2.58, 15.58], [3.65, 7.74, 15.58], [0.0, 0.0, 15.58], [0.0, 7.84, 15.58], [0.0, 2.47, 15.58], [1.75, 0.0, 17.33], [5.55, 0.0, 17.33], [1.9, 5.16, 17.48], [5.4, 5.16, 17.48], [0.01, 7.7, 19.16], [0.02, 2.61, 19.14], [3.65, 5.2, 19.24], [3.67, 2.73, 19.32], [3.63, 7.66, 19.17], [5.39, 5.31, 21.01], [1.87, 5.23, 20.98], [5.6, 10.18, 20.93], [1.79, 10.11, 21.2], [3.82, 3.21, 23.43], [3.33, 7.6, 23.2], [7.21, 0.1, 22.72], [7.21, 7.98, 23.36], [7.23, 2.52, 22.57], [1.57, 0.5, 24.63], [5.27, 0.14, 24.3], [1.29, 1.53, 43.84], [4.98, 10.14, 43.59], [5.24, 7.21, 42.93], [3.89, 2.84, 43.01], [3.83, 5.26, 42.44], [6.18, 1.89, 42.71], [5.71, 8.91, 42.51], [2.19, 2.39, 42.56], [2.43, 9.7, 43.33], [0.21, 6.21, 42.03], [0.24, 8.92, 42.39], [1.33, 3.91, 42.05], [2.09, 1.2, 41.16], [5.14, 9.34, 40.83], [2.52, 6.51, 40.74], [5.72, 4.89, 40.7], [6.16, 2.06, 39.95], [0.05, 7.31, 39.6], [0.22, 10.05, 39.64], [4.9, 7.2, 39.31], [5.46, 3.64, 39.38], [1.78, 7.11, 39.2], [1.32, 3.56, 39.33], [3.83, 0.67, 39.2], [3.74, 3.43, 39.05], [2.5, 8.7, 38.76], [2.16, 5.93, 37.89], [6.26, 4.07, 37.79], [1.45, 1.22, 37.72], [5.54, 9.67, 37.63], [5.16, 6.98, 36.67], [3.98, 1.88, 36.45], [3.88, 4.63, 36.35], [6.4, 1.75, 36.23], [5.89, 8.57, 36.23], [2.24, 1.7, 36.14], [2.75, 8.52, 36.14], [0.23, 5.64, 36.02], [0.33, 8.39, 35.93], [1.51, 3.29, 35.7], [1.9, 0.59, 34.75], [5.09, 9.05, 34.65], [2.61, 6.2, 34.58], [5.82, 4.33, 34.49], [6.19, 1.64, 33.53], [0.07, 6.86, 33.31], [0.18, 9.61, 33.21], [4.95, 6.73, 33.09], [5.47, 3.23, 33.09], [1.82, 6.68, 33.01], [1.31, 3.18, 33.0], [3.82, 0.31, 32.89], [3.72, 3.06, 32.8], [2.55, 8.27, 32.56], [2.16, 5.57, 31.61], [6.26, 3.71, 31.52], [1.45, 0.86, 31.45], [5.54, 9.31, 31.35], [5.21, 6.55, 30.47], [3.93, 1.4, 30.05], [3.85, 4.22, 30.1], [6.39, 1.41, 29.94], [5.93, 8.15, 30.01], [2.18, 1.3, 29.83], [2.79, 8.05, 29.9], [0.24, 5.24, 29.7], [0.36, 7.94, 29.68], [1.5, 2.91, 29.34], [1.78, 0.03, 28.58], [5.21, 8.6, 28.39], [2.76, 5.88, 28.29], [5.67, 3.89, 28.29], [6.28, 1.24, 27.29], [0.24, 6.32, 26.99], [0.14, 9.16, 27.01], [5.12, 5.95, 26.64], [5.35, 2.76, 26.87], [2.02, 6.38, 26.69], [1.25, 3.2, 26.55], [3.8, 10.18, 26.99], [3.61, 2.37, 26.61], [2.53, 8.07, 26.32], [2.67, 5.26, 25.44], [6.01, 3.72, 25.53]], "largest_force_eV_per_A": 0.044}, "notes_on_the_results": {"warnings": ["Cs₂ZrCl₆'s bare levels, and so the dipole, are those of its partly filled plane, and may be far from a real surface's. So may the line-up, where the crystals hardly bond.", "In the slab of Ba₂TiO₄, the elements' potentials have shifted from the bulk's by amounts that differ by 0.29 eV, and their mean places its edges.", "Ba₂TiO₄'s bare levels, and so the dipole, are those of its partly filled plane, and may be far from a real surface's. So may the line-up, where the crystals hardly bond."]}, "run_times": ["structure search with the learned potential PET-MAD and D3 (129 atoms): 305 s on 16 vCPUs (AMD EPYC).", "r²SCAN+rVV10 potentials and edges of a bulk crystal in our DFT code, 2 runs (9 to 28 atoms): 8 to 15 s each on 16 vCPUs (AMD EPYC).", "HSE06 band edges of a bulk crystal in our DFT code (9 atoms): 10 s on 16 vCPUs (AMD EPYC).", "HSE06 band edges of a bulk crystal in our DFT code (28 atoms): 9 s on 60 vCPUs (AMD EPYC).", "r²SCAN+rVV10 relaxation of a slab in our DFT code, 3 runs (45 to 129 atoms): 29 to 331 s each on 16 vCPUs (AMD EPYC, Intel Xeon).", "r²SCAN+rVV10 single point of a slab in our DFT code, 3 runs (45 to 129 atoms): 25 to 130 s each on 16 vCPUs (AMD EPYC, Intel Xeon)."]}